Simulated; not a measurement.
{"material": "P4/mmm TiAl(110) on Cc Ga₂Se₃(010)", "family": "metals on semiconductors and insulators", "design": {"substrate": "Ga2Se3", "film": "TiAl", "fit": 1}, "method": "One abrupt interface between two stoichiometric slabs in vacuum, at 0 K, with the film strained to the substrate. Indices are on the axes of each space group's standard setting. Each crystal was relaxed beforehand in r²SCAN+rVV10 in VASP. The learned potential PET-MAD ranked its faces and endings, and with D3 chose the arrangement, and but for magnetic metals and some other magnets set the film's thinning and inner displacements and each slab's far face, which DFT holds as they are. r²SCAN+rVV10 in our DFT code (PAW, 480 eV, dipole correction) relaxed up to 6 Å on each side of the interface, and the same atoms of each slab alone, for up to three pairs of endings. The values are those of the pair with the highest work of separation less the cost of its two cuts, which is the potential's less what the bare slabs gain in DFT. Band edges are those of the unstrained bulk crystals in HSE06, plus any spin–orbit shift from r²SCAN in VASP, lined up by the atoms' potentials in each slab's middle, and followed to the interface along any field there.", "check_against_measurements": {"summary": "The barriers were compared with published measurements on 249 pairs, whatever face was measured and with a pair's two barriers related by its measured gap, and were 0.45 eV off for electrons and 0.53 for holes (root mean square), with the largest misses on wide gaps. Their differences between two substrates under one metal beat predicting none, though for electrons only narrowly without the gaps of over 5 eV, but those between two metals on one substrate didn't: they were 0.44 eV off against 0.38, though 70% of those measured at 0.2 eV or more had the right sign. The works were compared with those of 62 pairs, mostly from liquid drops on ceramics or glass and then raised by 28% (the median by which the solid metals' calculated surface energies exceed their liquids' measured surface tensions), and were 0.76 J/m² too high on average, most of all on nitrides, SiC and diamond, and their differences were worse than predicting none (1.04 against 0.54 J/m²). The dipole is unchecked. Where two metals' barriers were calculated to differ by 0.65 eV or more, the measured difference was typically a third of that, so a ranking of metals is the calculation's, and may not hold in real contacts. The 25 electron barriers that were calculated at 0.6 eV or less, with 1.5 eV or more for holes, were 0.5 eV too low on average. About a fifth of the library was added after this comparison: most of its magnets, ordered alloys and semimetals, every crystal of over 24 atoms, and those with Pr, Nd or a noble gas. Eleven electron barriers with those metals, seven of them Cr's, were then 0.77 eV off, or 0.43 without Cr on BN, which was 2.2 eV too low. Three more were stopped unfinished.", "properties": {"electron barrier": {"bar": "missed, with an error in a change of substrate of 0.63 eV, against a bar of 0.40 and 1.31 for predicting no change", "least_change_taken_as_resolved": "0.65 eV"}, "hole barrier": {"bar": "missed, with an error in a change of substrate of 0.80 eV, against a bar of 0.40 and 1.71 for predicting no change", "least_change_taken_as_resolved": "0.8 eV"}}, "failed": {"a barrier's change between two metals on one substrate": "an error of 0.44 eV, against a bar of 0.40 and 0.38 for predicting no change", "work of separation": "an error in a change of 1.04 J/m², against a bar of 0.45 and 0.54 for predicting no change"}}, "known_limit": "Against measurements of liquid metals on crystals with a gap, this method's works of separation did worse than predicting no change. They are those of ideal, clean faces, and can be many times the measured ones, above all on diamond, SiC and nitrides. Our DFT code often warns that a k-mesh, which is shifted off Γ, lacks the crystal's symmetry. For 107 bulk crystals with that warning, the HSE06 gaps were within 0.1 eV of VASP's. Its effect on the slabs is untested.", "warnings": ["Nothing tests how far the two crystals would react in time, or whether this interface could be grown. Other faces, endings or oxygen contents can give very different values."], "caution": "Some of these results are doubtful; see the notes after them.", "substrate": {"formula": "Ga2Se3", "space_group": "Cc", "lattice_lengths_A": [6.68, 11.665, 6.658], "face": "(010)", "cells_in_the_ending": 1, "outer_planes_before_relaxing": "GaSe₂, Ga₂Se₂ at 2.0 Å", "on_the_relaxed_bare_face": "each element's outermost atom lies at a depth of 0.0 Å for Se and 0.6 Å for Ga", "hse06_gap_eV": 2.06, "r2scan_rvv10_gap_without_spin_orbit_coupling_eV": 1.6, "spin_orbit_coupling_included": true, "bare_ionisation_energy_eV": 5.8, "bare_electron_affinity_eV": 3.75}, "film": {"formula": "TiAl", "space_group": "P4/mmm", "lattice_lengths_A": [2.806, 2.806, 4.061], "face": "(110)", "cells_in_the_ending": 1, "outer_planes_before_relaxing": "TiAl, TiAl at 2.0 Å", "on_the_relaxed_bare_face": "each element's outermost atom lies at a depth of 0.0 Å for Al and 0.0 Å for Ti", "note": "The lattice lengths are the unstrained crystal's, and the bare levels the strained film's.", "bare_work_function_eV": 4.21}, "fit": "8 cells of TiAl(110) on 3 of Ga₂Se₃(010), with [1-10] along [101], in 126.4 Å² and 216 atoms; the film is strained by +0.1% and −2.1% in the plane and +1.1% along its normal", "values": {"electron_barrier_eV": 0.79, "hole_barrier_eV": 1.27, "work_of_separation_J_per_m2": 1.45, "shortest_distance_across_A": 2.54, "interface_dipole_eV": -0.33}, "standard_errors": {}, "definitions": {"electron_barrier_eV": "The substrate's conduction edge less the Fermi level.", "hole_barrier_eV": "The Fermi level less the substrate's valence edge.", "work_of_separation_J_per_m2": "The energy to part the interface into two relaxed slabs, with the film still strained.", "shortest_distance_across_A": "The shortest distance between an atom of the substrate and one of the film.", "interface_dipole_eV": "How far joining raises the film's levels against the substrate's, from where a common vacuum level puts them."}, "search": ["the learned potential PET-MAD, with D3's dispersion, relaxed 32 placings, and has a work of separation of 1.65 J/m² for this one", "Ga₂Se₃ ends, before relaxing and in one cell of its face, in GaSe₂, Ga₂Se₂ at 2.0 Å", "TiAl ends, before relaxing and in one cell of its face, in TiAl, TiAl at 2.0 Å", "TiAl's (110) is (100) on the fcc-like axes that are often used for it"], "other_endings": [], "bonding": "shortest distance across 2.54 Å (Al–Se, the film's atom first); contacts within 1.17 times their covalent radii and 0.7 Å of both atoms' shortest: Al–Se 5.5 per nm² at 2.54–2.74 Å, Al–Ga 3.2 per nm² at 2.55–2.83 Å, Ti–Ga 4.7 per nm² at 2.58–3.03 Å, Ti–Se 9.5 per nm² at 2.59–2.84 Å", "structure": {"cell_A": [[4.516, 6.327, 0.0], [-15.457, 6.327, 0.0], [0.0, 0.0, 48.0]], "symbols": "Se Se Ga Se Ga Ga Se Ga Se Se Se Se Ga Se Ga Ga Se Ga Se Se Se Se Ga Se Ga Ga Se Ga Se Se Se Se Ga Se Ga Ga Se Ga Se Se Se Se Ga Se Ga Ga Se Ga Se Se Se Se Ga Se Ga Ga Se Ga Se Se Se Se Ga Se Ga Ga Se Ga Se Se Se Se Ga Se Ga Ga Se Ga Se Se Se Se Ga Se Ga Ga Se Ga Se Se Se Se Ga Se Ga Ga Se Ga Se Se Se Se Ga Se Ga Ga Se Ga Se Se Se Se Ga Se Ga Ga Se Ga Se Se Ti Al Ti Al Ti Al Ti Al Ti Al Ti Al Ti Al Ti Al Ti Al Ti Al Ti Al Ti Al Ti Al Ti Al Ti Al Ti Al Ti Al Ti Al Ti Al Ti Al Ti Al Ti Al Ti Al Ti Al Ti Al Ti Al Ti Al Ti Al Ti Al Ti Al Ti Al Ti Al Ti Al Ti Al Ti Al Ti Al Ti Al Ti Al Ti Al Ti Al Ti Al Ti Al Ti Al Ti Al Ti Al Ti Al Ti Al Ti Al", "substrate_atoms": 120, "positions_from_the_learned_potential_A": [[-11.12, 5.34, 7.2], [-8.68, 8.62, 7.36], [-2.51, 6.4, 7.81], [-5.51, 8.56, 9.19], [-3.2, 9.31, 9.29], [-12.03, 6.08, 9.27], [-9.88, 11.74, 9.48], [-6.53, 9.49, 11.22], [-10.97, 5.49, 11.29], [-8.76, 8.44, 11.31], [-5.43, 8.44, 13.15], [-9.75, 11.82, 13.17], [-3.22, 9.49, 13.21], [-11.11, 5.43, 15.03], [-8.76, 6.13, 15.11], [-6.5, 9.3, 15.18], [-8.85, 8.59, 15.25], [-5.48, 6.33, 17.07], [-5.35, 8.66, 17.12], [-9.83, 11.6, 17.14], [-11.02, 5.27, 18.98], [-8.68, 8.66, 19.0], [-2.15, 6.33, 19.05], [-5.52, 8.59, 20.86], [-3.18, 9.3, 20.94], [-12.09, 6.13, 21.01], [-9.92, 11.75, 21.09], [-6.55, 9.49, 22.9], [-10.94, 5.5, 22.95], [-8.76, 8.44, 22.97], [-5.4, 8.4, 24.78], [-9.7, 11.82, 24.74], [-7.69, 3.18, 24.89], [-11.24, 5.37, 26.6], [-8.89, 6.07, 26.58], [-6.67, 9.26, 26.63], [-8.99, 8.53, 26.83], [-5.32, 5.79, 28.88], [-5.87, 8.4, 28.77], [-9.91, 11.4, 28.84], [2.2, 5.34, 7.2], [0.12, 2.29, 7.36], [-9.17, 6.4, 7.81], [-12.17, 8.56, 9.19], [-9.86, 9.31, 9.29], [1.28, 6.08, 9.27], [-1.08, 5.41, 9.48], [-13.19, 9.49, 11.22], [2.35, 5.49, 11.29], [0.04, 2.11, 11.31], [-12.09, 8.44, 13.15], [-0.95, 5.5, 13.17], [-9.88, 9.49, 13.21], [2.21, 5.43, 15.03], [-10.9, 12.46, 15.11], [-13.16, 9.3, 15.18], [-0.05, 2.26, 15.25], [-12.14, 6.33, 17.07], [-12.01, 8.66, 17.12], [-1.03, 5.27, 17.14], [2.29, 5.27, 18.98], [0.12, 2.33, 19.0], [-8.81, 6.33, 19.05], [-12.18, 8.59, 20.86], [-9.83, 9.3, 20.94], [1.22, 6.13, 21.01], [-1.12, 5.43, 21.09], [2.25, 3.17, 22.9], [2.38, 5.5, 22.95], [0.04, 2.11, 22.97], [-12.14, 8.46, 24.87], [-0.86, 5.5, 24.99], [-9.93, 9.5, 24.81], [2.29, 5.55, 26.65], [-10.78, 12.38, 26.72], [-13.19, 9.44, 26.86], [-0.02, 2.23, 26.97], [-11.27, 5.19, 29.01], [-12.27, 8.36, 28.85], [-0.58, 6.49, 29.08], [-4.46, 5.34, 7.2], [-2.03, 8.62, 7.36], [4.15, 6.4, 7.81], [-3.37, 2.24, 9.19], [-1.06, 2.98, 9.29], [-5.38, 6.08, 9.27], [-7.74, 5.41, 9.48], [-4.39, 3.16, 11.22], [-4.31, 5.49, 11.29], [-2.1, 8.44, 11.31], [-3.29, 2.11, 13.15], [-7.61, 5.5, 13.17], [-1.08, 3.17, 13.21], [-4.45, 5.43, 15.03], [-2.1, 6.13, 15.11], [-4.36, 2.97, 15.18], [-2.19, 8.59, 15.25], [1.18, 6.33, 17.07], [-3.21, 2.33, 17.12], [-7.69, 5.27, 17.14], [-4.36, 5.27, 18.98], [-2.02, 8.66, 19.0], [4.51, 6.33, 19.05], [-3.38, 2.26, 20.86], [-1.03, 2.97, 20.94], [-5.43, 6.13, 21.01], [-7.78, 5.43, 21.09], [-4.41, 3.17, 22.9], [-4.28, 5.5, 22.95], [-2.11, 8.44, 22.97], [-3.28, 2.15, 24.89], [-7.57, 5.5, 24.76], [-1.05, 3.17, 24.89], [-4.42, 5.61, 26.61], [-2.0, 6.19, 26.94], [-4.26, 3.18, 26.9], [-2.12, 8.7, 26.97], [2.61, 6.5, 28.9], [-2.86, 3.43, 29.09], [-8.08, 5.36, 28.79], [-6.34, 8.63, 40.8], [-5.82, 5.87, 40.78], [-5.21, 10.22, 38.8], [-4.69, 7.45, 38.83], [-6.34, 8.63, 36.81], [-3.56, 9.03, 36.81], [-5.21, 10.23, 34.85], [-4.7, 7.46, 34.83], [-6.34, 8.65, 32.84], [-3.58, 9.05, 32.86], [-5.12, 10.18, 30.65], [-4.63, 7.41, 31.03], [-3.04, 6.26, 40.8], [-2.52, 3.5, 40.78], [-1.91, 7.85, 38.8], [-1.39, 5.08, 38.83], [-3.04, 6.26, 36.81], [-0.26, 6.66, 36.81], [-1.91, 7.84, 34.87], [-1.38, 5.06, 34.84], [-3.03, 6.25, 32.9], [-0.28, 6.63, 32.9], [-1.94, 7.83, 30.87], [-1.45, 5.04, 30.99], [0.26, 3.89, 40.8], [0.78, 1.12, 40.78], [1.39, 5.47, 38.8], [1.91, 2.71, 38.83], [0.26, 3.89, 36.81], [3.04, 4.29, 36.81], [1.4, 5.45, 34.83], [1.91, 2.7, 34.81], [0.23, 3.86, 32.79], [-12.4, 10.6, 32.79], [1.3, 5.49, 30.9], [1.87, 2.74, 30.88], [-11.9, 7.84, 40.8], [-11.38, 5.08, 40.78], [-10.77, 9.43, 38.8], [-10.25, 6.66, 38.83], [-11.89, 7.84, 36.81], [-9.12, 8.24, 36.81], [-10.77, 9.43, 34.84], [-10.25, 6.67, 34.81], [-11.89, 7.87, 32.82], [-9.11, 8.27, 32.82], [-10.75, 9.48, 30.66], [-10.21, 6.72, 30.97], [-8.6, 5.47, 40.8], [-3.56, 9.03, 40.78], [-7.47, 7.05, 38.8], [-6.95, 4.29, 38.83], [-8.59, 5.47, 36.81], [-5.82, 5.87, 36.81], [-7.47, 7.06, 34.85], [-6.96, 4.3, 34.83], [-8.6, 5.49, 32.84], [-5.84, 5.88, 32.86], [-7.43, 7.1, 30.68], [-6.9, 4.25, 30.97], [-5.3, 3.1, 40.8], [-0.26, 6.66, 40.78], [-4.17, 4.68, 38.8], [-3.65, 1.92, 38.83], [-5.29, 3.1, 36.81], [-2.52, 3.5, 36.81], [-4.17, 4.68, 34.86], [-3.64, 1.9, 34.85], [-5.31, 3.07, 32.9], [-2.53, 3.46, 32.89], [-4.2, 4.66, 30.93], [-3.71, 1.89, 31.02], [2.51, 7.05, 40.8], [3.04, 4.29, 40.78], [-0.87, 2.31, 38.8], [4.17, 5.87, 38.83], [2.52, 7.05, 36.81], [0.78, 1.12, 36.81], [-0.85, 2.3, 34.84], [4.18, 5.87, 34.81], [2.51, 7.07, 32.85], [0.79, 1.12, 32.76], [-1.0, 2.23, 30.66], [4.15, 5.86, 30.93], [-9.64, 11.01, 40.8], [-9.12, 8.24, 40.78], [-13.02, 6.26, 38.8], [-7.99, 9.82, 38.83], [-9.64, 11.01, 36.81], [-11.37, 5.08, 36.81], [-13.02, 6.27, 34.84], [-7.99, 9.83, 34.81], [-9.63, 11.02, 32.83], [-11.36, 5.1, 32.8], [-13.03, 6.32, 30.68], [-7.97, 9.84, 30.96]], "relaxed_positions_A": [[-11.12, 5.34, 7.2], [-8.68, 8.62, 7.36], [-2.51, 6.4, 7.81], [-5.51, 8.56, 9.19], [-3.2, 9.31, 9.29], [-12.03, 6.08, 9.27], [-9.88, 11.74, 9.48], [-6.53, 9.49, 11.22], [-10.97, 5.49, 11.29], [-8.76, 8.44, 11.31], [-5.43, 8.44, 13.15], [-9.75, 11.82, 13.17], [-3.22, 9.49, 13.21], [-11.11, 5.43, 15.03], [-8.76, 6.13, 15.11], [-6.5, 9.3, 15.18], [-8.85, 8.59, 15.25], [-5.48, 6.33, 17.07], [-5.35, 8.66, 17.12], [-9.83, 11.6, 17.14], [-11.02, 5.27, 18.98], [-8.68, 8.66, 19.0], [-2.15, 6.33, 19.05], [-5.52, 8.59, 20.86], [-3.18, 9.3, 20.94], [-12.09, 6.13, 21.01], [-9.92, 11.75, 21.09], [-6.55, 9.49, 22.9], [-10.94, 5.5, 22.95], [-8.76, 8.44, 22.97], [-5.43, 8.38, 24.77], [-9.72, 11.83, 24.74], [-7.71, 3.15, 24.91], [-11.27, 5.36, 26.67], [-8.92, 6.06, 26.57], [-6.68, 9.25, 26.65], [-9.0, 8.52, 26.82], [-5.39, 5.69, 28.88], [-5.78, 8.35, 28.72], [-9.78, 11.35, 28.83], [2.2, 5.34, 7.2], [0.12, 2.29, 7.36], [-9.17, 6.4, 7.81], [-12.17, 8.56, 9.19], [-9.86, 9.31, 9.29], [1.28, 6.08, 9.27], [-1.08, 5.41, 9.48], [-13.19, 9.49, 11.22], [2.35, 5.49, 11.29], [0.04, 2.11, 11.31], [-12.09, 8.44, 13.15], [-0.95, 5.5, 13.17], [-9.88, 9.49, 13.21], [2.21, 5.43, 15.03], [-10.9, 12.46, 15.11], [-13.16, 9.3, 15.18], [-0.05, 2.26, 15.25], [-12.14, 6.33, 17.07], [-12.01, 8.66, 17.12], [-1.03, 5.27, 17.14], [2.29, 5.27, 18.98], [0.12, 2.33, 19.0], [-8.81, 6.33, 19.05], [-12.18, 8.59, 20.86], [-9.83, 9.3, 20.94], [1.22, 6.13, 21.01], [-1.12, 5.43, 21.09], [2.25, 3.17, 22.9], [2.38, 5.5, 22.95], [0.04, 2.11, 22.97], [-12.16, 8.5, 24.89], [-0.85, 5.5, 24.99], [-9.94, 9.52, 24.81], [2.3, 5.62, 26.79], [-10.75, 12.39, 26.76], [-13.21, 9.5, 26.91], [-0.02, 2.24, 26.94], [-11.26, 5.17, 29.1], [-12.24, 8.35, 28.83], [-0.56, 6.53, 29.1], [-4.46, 5.34, 7.2], [-2.03, 8.62, 7.36], [4.15, 6.4, 7.81], [-3.37, 2.24, 9.19], [-1.06, 2.98, 9.29], [-5.38, 6.08, 9.27], [-7.74, 5.41, 9.48], [-4.39, 3.16, 11.22], [-4.31, 5.49, 11.29], [-2.1, 8.44, 11.31], [-3.29, 2.11, 13.15], [-7.61, 5.5, 13.17], [-1.08, 3.17, 13.21], [-4.45, 5.43, 15.03], [-2.1, 6.13, 15.11], [-4.36, 2.97, 15.18], [-2.19, 8.59, 15.25], [1.18, 6.33, 17.07], [-3.21, 2.33, 17.12], [-7.69, 5.27, 17.14], [-4.36, 5.27, 18.98], [-2.02, 8.66, 19.0], [4.51, 6.33, 19.05], [-3.38, 2.26, 20.86], [-1.03, 2.97, 20.94], [-5.43, 6.13, 21.01], [-7.78, 5.43, 21.09], [-4.41, 3.17, 22.9], [-4.28, 5.5, 22.95], [-2.11, 8.44, 22.97], [-3.28, 2.11, 24.82], [-7.6, 5.47, 24.74], [-1.09, 3.17, 24.88], [-4.48, 5.49, 26.61], [-2.08, 6.12, 26.93], [-4.25, 3.03, 26.94], [-2.18, 8.63, 26.95], [2.64, 6.66, 29.04], [-2.74, 3.52, 29.15], [-8.06, 5.31, 28.74], [-6.34, 8.65, 40.83], [-5.82, 5.88, 40.82], [-5.21, 10.23, 38.84], [-4.69, 7.46, 38.87], [-6.34, 8.65, 36.85], [-3.56, 9.04, 36.85], [-5.22, 10.24, 34.86], [-4.7, 7.48, 34.84], [-6.35, 8.66, 32.84], [-3.58, 9.07, 32.85], [-5.1, 10.14, 30.59], [-4.59, 7.42, 30.98], [-3.04, 6.27, 40.83], [-2.52, 3.51, 40.82], [-1.91, 7.86, 38.84], [-1.39, 5.09, 38.87], [-3.04, 6.27, 36.85], [-0.26, 6.67, 36.85], [-1.91, 7.85, 34.89], [-1.38, 5.07, 34.86], [-3.01, 6.27, 32.91], [-0.27, 6.65, 32.9], [-1.91, 7.84, 30.89], [-1.46, 5.06, 30.97], [0.26, 3.9, 40.83], [0.78, 1.13, 40.82], [1.39, 5.48, 38.84], [1.91, 2.72, 38.87], [0.26, 3.9, 36.85], [3.04, 4.3, 36.85], [1.39, 5.46, 34.86], [1.92, 2.71, 34.81], [0.23, 3.88, 32.82], [-12.41, 10.62, 32.81], [1.3, 5.49, 30.9], [1.88, 2.75, 30.87], [-11.9, 7.86, 40.83], [-11.38, 5.09, 40.82], [-10.77, 9.44, 38.84], [-10.25, 6.67, 38.87], [-11.89, 7.85, 36.85], [-9.12, 8.25, 36.85], [-10.76, 9.44, 34.86], [-10.25, 6.67, 34.82], [-11.88, 7.86, 32.83], [-9.11, 8.27, 32.79], [-10.77, 9.53, 30.67], [-10.21, 6.75, 30.9], [-8.6, 5.48, 40.83], [-3.56, 9.04, 40.82], [-7.47, 7.07, 38.84], [-6.95, 4.3, 38.87], [-8.59, 5.48, 36.85], [-5.82, 5.88, 36.85], [-7.48, 7.08, 34.86], [-6.96, 4.31, 34.85], [-8.6, 5.5, 32.83], [-5.84, 5.89, 32.85], [-7.41, 7.09, 30.66], [-6.88, 4.23, 30.94], [-5.3, 3.11, 40.83], [-0.26, 6.67, 40.82], [-4.17, 4.69, 38.84], [-3.65, 1.93, 38.87], [-5.29, 3.11, 36.85], [-2.52, 3.51, 36.85], [-4.18, 4.7, 34.88], [-3.63, 1.92, 34.87], [-5.3, 3.09, 32.92], [-2.52, 3.47, 32.9], [-4.2, 4.69, 30.95], [-3.68, 1.93, 31.01], [2.52, 7.06, 40.83], [3.04, 4.3, 40.82], [-0.87, 2.32, 38.84], [4.17, 5.88, 38.87], [2.52, 7.06, 36.85], [0.78, 1.13, 36.85], [-0.84, 2.31, 34.88], [4.18, 5.87, 34.82], [2.52, 7.09, 32.89], [0.79, 1.13, 32.78], [-0.94, 2.25, 30.68], [4.14, 5.87, 30.93], [-9.64, 11.02, 40.83], [-9.12, 8.25, 40.82], [-13.02, 6.28, 38.84], [-7.99, 9.84, 38.87], [-9.64, 11.02, 36.85], [-11.37, 5.09, 36.85], [-13.02, 6.28, 34.86], [-7.99, 9.84, 34.82], [-9.62, 11.02, 32.83], [-11.36, 5.1, 32.77], [-13.09, 6.37, 30.68], [-7.99, 9.81, 30.89]], "largest_force_eV_per_A": 0.069}, "notes_on_the_results": {"warnings": ["The joined cell has rearranged, moving an atom of Ga in Ga₂Se₃ by 1.5 Å, and another search could end elsewhere.", "The crystals have begun to react or mix, and the values include that. These atoms have lost at least half of their shortest bonds to their own crystal, and are bonded to the other: 1 Ga of Ga₂Se₃ (from Se to Ti), 2 Se of Ga₂Se₃ (from Ga to Al), 1 Ga of Ga₂Se₃ (from Se to Al) and 1 Se of Ga₂Se₃ (from Ga to Ti)."]}, "run_times": ["structure search with the learned potential PET-MAD and D3 (216 atoms): 530 s on 16 vCPUs (AMD EPYC).", "r²SCAN+rVV10 potentials and edges of a bulk crystal in our DFT code (10 atoms): 39 s on 16 vCPUs (AMD EPYC).", "HSE06 band edges of a bulk crystal in our DFT code (10 atoms): 19 s on 16 vCPUs (AMD EPYC).", "r²SCAN+rVV10 relaxation of a slab in our DFT code, 3 runs (96 to 216 atoms): 85 to 1,002 s each on 16 vCPUs (AMD EPYC, Intel Xeon).", "r²SCAN+rVV10 single point of a slab in our DFT code, 3 runs (96 to 216 atoms): 44 to 695 s each on 16 vCPUs (AMD EPYC, Intel Xeon)."]}